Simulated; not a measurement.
{"formula": "Zr6ZnGa", "space_group": "P4/mmm", "property": "Bader charges", "method": {"name": "r²SCAN, with Bader's analysis of the density", "program": "our DFT code", "known_error": "In our tests on over 100 crystals, our DFT code's and VASP's mean charges of an element differed by 0.01 e in the median, and by about 0.3 e at most, in perchlorates, where our DFT code's match a calculation with all the electrons."}, "notes": ["A Bader charge is not an oxidation state: in a salt it's usually smaller, and in an alloy it also counts how the atoms share the space.", "Our own script averages the atoms' charges, and gives any maximum of the density on a bond between two like atoms of a non-metal or metalloid to those atoms.", "Electrons between the atoms, as in an electride, count as an atom's unless the density has a maximum there."], "structure": {"cell": {"a": 4.345, "c": 8.681}, "sites": [["Zr", "1a", 0, 0, 0], ["Zr", "1b", 0, 0, 0.5], ["Zr", "4i", 0, 0.5, 0.2505], ["Zn", "1c", 0.5, 0.5, 0], ["Ga", "1d", 0.5, 0.5, 0.5]], "relaxed_in": "r²SCAN", "starting_structure": "a guess, made by putting other elements into a known structure and scaling its cell"}, "values": {"mean_charges_e": {"Zr": 0.49, "Zn": -1.38, "Ga": -1.57}, "mean_basin_volumes_Å3": {"Zr": 19.4, "Zn": 22.9, "Ga": 24.8}}, "ground_state": {"method": "r²SCAN", "program": "our DFT code", "energy_above_hull_meV_per_atom": 35, "magnetic_order": "none"}, "run_times": {"this_property": ["Our DFT code, r²SCAN single point with Bader charges (8 atoms, 512 k-points): 29 s on 4 vCPUs (Intel Xeon)."]}}